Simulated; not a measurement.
{"formula": "Ba3LaInS6", "space_group": "R-3c", "property": "lattice thermal conductivity", "of": {"temperature_K": 300}, "method": {"name": "the phonons' Boltzmann equation with three-phonon, four-phonon and isotope scattering, and wave-like tunnelling between branches, on forces from r²SCAN+rVV10", "program": "The DFT code, phono3py 4.13 and FourPhonon 1.3, with our own scripts for the force constants", "known_error": "In our test of r²SCAN near 300 K on 44 crystals that are bonded in three dimensions, it lay typically 13% above single crystals' measured values and 50% above polycrystals', and one in ten was off by a factor of 2."}, "notes": ["The crystal is taken as perfectly ordered, and any mixing of its elements on one kind of site, as in a solid solution, would usually lower the conductivity, and greatly if their masses differ widely.", "The conductivity is a mean over directions, for the perfect lattice as it is at 0 K, whether or not that survives to this temperature.", "The force constants were fitted to the forces in 64 randomly displaced supercells, with Born charges found by perturbation theory with r²SCAN.", "The strongest bonds set the cubic forces' share, which says little of a loosely held atom.", "The carriers' medians are weighted by the heat that each mode carries, and that of the free path needn't be the product of the other two. These medians follow whichever modes still carry the heat, so more scattering can raise them.", "Branches are counted from the lowest at each wavevector.", "The phonons' mesh has 375 wavevectors, and a listed mode's share of the heat is that of all its equivalent wavevectors together. The modes nearest Γ also stand for the longer waves that the mesh misses, so their shares, and those of the lowest frequencies, depend on the mesh.", "Tunnelling between branches is in the conductivity, and is left out of the shares of the heat and of the medians.", "Wavevectors q are in the reciprocal axes of the conventional cell.", "The remaining notes are on the crystal's structure and ground state.", "The gap in r²SCAN+rVV10 is typically 20 to 30% too narrow, by our tests."], "values": {"conductivity_W_per_m_K": 1.9, "conductivity_by_axis_W_per_m_K": {"a": 1.6, "b": 1.6, "c": 2.4}, "isotopically_pure_conductivity_W_per_m_K": 1.9, "conductivity_in_100_nm_grains_W_per_m_K": 1.3, "conductivity_by_axis_within_one_100_nm_grain_W_per_m_K": {"a": 1.1, "b": 1.1, "c": 1.7}, "frequency_below_which_heat_is_carried_in_100_nm_grains_cm-1": {"50%": 47, "90%": 144}, "percent_of_heat_by_the_lowest_three_branches_in_100_nm_grains": 64, "lattice_thermal_diffusivity_mm2_per_s": 1.3, "isochoric_heat_capacity_MJ_per_m3_K": 1.43, "heat_carriers": {"median_free_path_nm": 34, "median_speed_km_per_s": 2.3, "median_lifetime_ps": 13, "percent_of_heat_capacity_that_carries_half_the_heat": 0.54}, "frequency_below_which_heat_is_carried_cm-1": {"50%": 35, "90%": 122}, "percent_of_heat_by_frequency_cm-1": {"0 to 20": 14, "20 to 40": 41, "40 to 60": 22, "60 to 80": 6, "80 to 100": 4, "100 to 120": 3, "120 to 140": 3, "140 to 160": 1, "160 to 180": 1, "over 180": 5}, "percent_of_heat_by_branch": {"1": 20, "2": 26, "3": 29, "4": 3, "5": 2, "6": 1, "7 to 66": 19}, "modes_that_carry_the_most_heat": [{"branch": 3, "at": "q = (1/5, 0, 0)", "equivalent_wavevectors": 6, "frequency_cm-1": 27, "speed_km_per_s": 4.2, "lifetime_ps": 34, "percent_of_heat": 7.5}, {"branch": 3, "at": "q = (0, 0, 1/5)", "equivalent_wavevectors": 2, "frequency_cm-1": 24, "speed_km_per_s": 4.9, "lifetime_ps": 67, "percent_of_heat": 5.2}, {"branch": 2, "at": "q = (1/5, 0, 0)", "equivalent_wavevectors": 6, "frequency_cm-1": 16, "speed_km_per_s": 2.4, "lifetime_ps": 48, "percent_of_heat": 3.7}, {"branch": 1, "at": "q = (1/5, 0, 0)", "equivalent_wavevectors": 6, "frequency_cm-1": 15, "speed_km_per_s": 2.4, "lifetime_ps": 49, "percent_of_heat": 3.5}, {"branch": 3, "at": "q = (1/5, 0, 1/5)", "equivalent_wavevectors": 6, "frequency_cm-1": 35, "speed_km_per_s": 4.2, "lifetime_ps": 18, "percent_of_heat": 3.3}, {"branch": 2, "at": "q = (0, 1/5, 1/5)", "equivalent_wavevectors": 6, "frequency_cm-1": 21, "speed_km_per_s": 2.6, "lifetime_ps": 48, "percent_of_heat": 3.2}, {"branch": 2, "at": "q = (1/5, 0, 1/5)", "equivalent_wavevectors": 6, "frequency_cm-1": 21, "speed_km_per_s": 2.6, "lifetime_ps": 45, "percent_of_heat": 3.1}, {"branch": 3, "at": "q = (0, 1/5, 1/5)", "equivalent_wavevectors": 6, "frequency_cm-1": 34, "speed_km_per_s": 4.1, "lifetime_ps": 15, "percent_of_heat": 2.7}], "heat_capacity_weighted_anharmonic_linewidth_percent_of_frequency": 2.9, "cubic_forces_at_classical_thermal_displacements_percent_of_harmonic": 18, "four_phonon_percent_of_heat_carrying_phonons_scattering": 4, "tunnelling_percent_of_conductivity": 12}, "structure": {"cell": {"a": 12.141, "c": 14.146}, "sites": [["Ba", "18e", 0.3788, 0, 0.25], ["La", "6a", 0, 0, 0.25], ["In", "6b", 0, 0, 0], ["S", "36f", 0.0274, 0.1869, 0.388]], "relaxed_in": "r²SCAN+rVV10", "starting_structure": "a guess, made by putting other elements into another crystal's structure, and relaxing or resizing it with learned potentials"}, "ground_state": {"method": "r²SCAN+rVV10", "program": "dft", "energy_above_hull_meV_per_atom": 0, "magnetic_order": "none"}, "notes_on_the_results": {"notes": ["The conductivity would be 4% higher without four-phonon scattering, and unchanged in the relaxation-time approximation.", "Our own correction for the longest sound waves, which phono3py's mesh samples poorly, gives 14% of the conductivity.", "The grains' walls are taken to scatter every phonon. The conductivity in grains includes 0.23 W/(m K) of tunnelling, which was calculated again with the walls' scattering added to the modes' widths. The values by axis within one grain include tunnelling.", "Tunnelling isn't calculated again for the mean values without four-phonon scattering and with one isotope of each element, but is held at 0.23 W/(m K).", "By the fitted force constants, the lowest optical mode at Γ is 58 cm⁻¹, with 48% of its kinetic energy on La, 35% on Ba and 16% on S; and the lowest mode of the waves that double the cell, at q = (1/2, 0, 1/2), is 43 cm⁻¹, moving the atoms mostly perpendicular to c, with 50% of its kinetic energy on Ba, 21% on La, 19% on S and 10% on In. A mode can be low because its atoms are heavy, so these shares needn't show which atom is held most loosely.", "A separate calculation of its harmonic spectrum, by frozen waves, found no imaginary mode at its own wavevectors."]}, "run_times": {"this_property": ["Drawing of randomly displaced supercells: 2 s on 4 vCPUs (Intel Xeon).", "r²SCAN+rVV10 single point, 68 runs: from 11 s (66 atoms, 4 k-points) to 57 s (110 atoms, 2×2×2 k-mesh) on 16 vCPUs, summing to 27 min.", "r²SCAN DFPT permittivity and Born charges with their ground state (22 atoms, 32 k-points, further k-points of its own for the field's response): 25 s on 16 vCPUs (AMD EPYC).", "phono3py and FourPhonon, phonon Boltzmann transport with three-phonon scattering and randomly sampled four-phonon processes, after a fit of force constants to given forces (22 atoms, 375 three-phonon q-points): 7.6 min on 16 vCPUs (AMD EPYC).", "Together these used 9.3 vCPU-hours."]}}